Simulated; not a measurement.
{"material": "Pnma NiSi(001) on R-3c Al₂O₃(01-12)", "family": "metals on semiconductors and insulators", "design": {"substrate": "Al2O3", "film": "NiSi", "fit": 1}, "method": "One abrupt interface between two stoichiometric slabs in vacuum, at 0 K, with the film strained to the substrate. Indices are on the axes of each space group's standard setting. Each crystal was relaxed beforehand in r²SCAN+rVV10 in VASP. The learned potential PET-MAD ranked its faces and endings, and with D3 chose the arrangement, and but for magnetic metals and some other magnets set the film's thinning and inner displacements and each slab's far face, which DFT holds as they are. r²SCAN+rVV10 in our DFT code (PAW, 480 eV, dipole correction) relaxed up to 6 Å on each side of the interface, and the same atoms of each slab alone, for up to three pairs of endings. The values are those of the pair with the highest work of separation less the cost of its two cuts, which is the potential's less what the bare slabs gain in DFT. Band edges are those of the unstrained bulk crystals in HSE06, plus any spin–orbit shift from r²SCAN in VASP, lined up by the atoms' potentials in each slab's middle, and followed to the interface along any field there.", "check_against_measurements": {"summary": "The barriers were compared with published measurements on 249 pairs, whatever face was measured and with a pair's two barriers related by its measured gap, and were 0.45 eV off for electrons and 0.53 for holes (root mean square), with the largest misses on wide gaps. Their differences between two substrates under one metal beat predicting none, though for electrons only narrowly without the gaps of over 5 eV, but those between two metals on one substrate didn't: they were 0.44 eV off against 0.38, though 70% of those measured at 0.2 eV or more had the right sign. The works were compared with those of 62 pairs, mostly from liquid drops on ceramics or glass and then raised by 28% (the median by which the solid metals' calculated surface energies exceed their liquids' measured surface tensions), and were 0.76 J/m² too high on average, most of all on nitrides, SiC and diamond, and their differences were worse than predicting none (1.04 against 0.54 J/m²). The dipole is unchecked. Where two metals' barriers were calculated to differ by 0.65 eV or more, the measured difference was typically a third of that, so a ranking of metals is the calculation's, and may not hold in real contacts. The 25 electron barriers that were calculated at 0.6 eV or less, with 1.5 eV or more for holes, were 0.5 eV too low on average. About a fifth of the library was added after this comparison: most of its magnets, ordered alloys and semimetals, every crystal of over 24 atoms, and those with Pr, Nd or a noble gas. Eleven electron barriers with those metals, seven of them Cr's, were then 0.77 eV off, or 0.43 without Cr on BN, which was 2.2 eV too low. Three more were stopped unfinished.", "properties": {"electron barrier": {"bar": "missed, with an error in a change of substrate of 0.63 eV, against a bar of 0.40 and 1.31 for predicting no change", "least_change_taken_as_resolved": "0.65 eV"}, "hole barrier": {"bar": "missed, with an error in a change of substrate of 0.80 eV, against a bar of 0.40 and 1.71 for predicting no change", "least_change_taken_as_resolved": "0.8 eV"}}, "failed": {"a barrier's change between two metals on one substrate": "an error of 0.44 eV, against a bar of 0.40 and 0.38 for predicting no change", "work of separation": "an error in a change of 1.04 J/m², against a bar of 0.45 and 0.54 for predicting no change"}}, "known_limit": "Against measurements of liquid metals on crystals with a gap, this method's works of separation did worse than predicting no change. They are those of ideal, clean faces, and can be many times the measured ones, above all on diamond, SiC and nitrides. Our DFT code often warns that a k-mesh, which is shifted off Γ, lacks the crystal's symmetry. For 107 bulk crystals with that warning, the HSE06 gaps were within 0.1 eV of VASP's. Its effect on the slabs is untested.", "warnings": ["Nothing tests how far the two crystals would react in time, or whether this interface could be grown. Other faces, endings or oxygen contents can give very different values."], "substrate": {"formula": "Al2O3", "space_group": "R-3c", "lattice_lengths_A": [4.749, 4.749, 12.952], "face": "(01-12)", "cells_in_the_ending": 1, "outer_planes_before_relaxing": "O₂, Al₂ at 0.4 Å, O₂ at 1.1 Å, Al₂ at 1.8 Å", "on_the_relaxed_bare_face": "each element's outermost atom lies at a depth of 0.0 Å for O and 0.4 Å for Al", "hse06_gap_eV": 8.2, "r2scan_rvv10_gap_without_spin_orbit_coupling_eV": 7.18, "spin_orbit_coupling_included": false, "bare_ionisation_energy_eV": 8.26, "bare_electron_affinity_eV": 0.06}, "film": {"formula": "NiSi", "space_group": "Pnma", "lattice_lengths_A": [5.109, 3.329, 5.567], "face": "(001)", "cells_in_the_ending": 1, "outer_planes_before_relaxing": "Si, Ni at 0.6 Å, Ni at 1.3 Å, Si at 1.9 Å", "on_the_relaxed_bare_face": "each element's outermost atom lies at a depth of 0.0 Å for Si and 1.1 Å for Ni", "note": "The lattice lengths are the unstrained crystal's, and the bare levels the strained film's.", "bare_work_function_eV": 4.8}, "fit": "3 cells of NiSi(001) on 2 of Al₂O₃(01-12), with [100] along [01-1-1], in 48.6 Å² and 160 atoms; the film is strained by +0.1% and −4.9% in the plane and +3.3% along its normal", "values": {"electron_barrier_eV": 3.81, "hole_barrier_eV": 4.39, "work_of_separation_J_per_m2": 1.52, "shortest_distance_across_A": 1.71, "interface_dipole_eV": 0.92}, "standard_errors": {}, "definitions": {"electron_barrier_eV": "The substrate's conduction edge less the Fermi level.", "hole_barrier_eV": "The Fermi level less the substrate's valence edge.", "work_of_separation_J_per_m2": "The energy to part the interface into two relaxed slabs, with the film still strained.", "shortest_distance_across_A": "The shortest distance between an atom of the substrate and one of the film.", "interface_dipole_eV": "How far joining raises the film's levels against the substrate's, from where a common vacuum level puts them."}, "search": ["the learned potential PET-MAD, with D3's dispersion, relaxed 32 placings, and has a work of separation of 1.64 J/m² for this one", "Al₂O₃ ends, before relaxing and in one cell of its face, in O₂, Al₂ at 0.4 Å, O₂ at 1.1 Å, Al₂ at 1.8 Å", "NiSi ends, before relaxing and in one cell of its face, in Si, Ni at 0.6 Å, Ni at 1.3 Å, Si at 1.9 Å"], "other_endings": [], "bonding": "shortest distance across 1.71 Å (Si–O, the film's atom first); contacts within 1.17 times their covalent radii and 0.7 Å of both atoms' shortest: Si–O 4.1 per nm² at 1.71–1.75 Å, Si–Al 2.1 per nm² at 2.43 Å, Ni–Al 2.1 per nm² at 2.65 Å", "structure": {"cell_A": [[0.0, 5.115, 0.0], [-9.498, 0.0, 0.0], [0.0, 0.0, 44.8]], "symbols": "O O Al Al O O Al Al O O O O Al Al O O Al Al O O O O Al Al O O Al Al O O O O Al Al O O Al Al O O O O Al Al O O Al Al O O O O Al Al O O Al Al O O O O Al Al O O Al Al O O O O Al Al O O Al Al O O O O Al Al O O Al Al O O O O Al Al O O Al Al O O Si Ni Ni Si Si Ni Ni Si Si Ni Ni Si Si Ni Ni Si Si Ni Ni Si Si Ni Ni Si Si Ni Ni Si Si Ni Ni Si Si Ni Ni Si Si Ni Ni Si Si Ni Ni Si Si Ni Ni Si Si Ni Ni Si Si Ni Ni Si Si Ni Ni Si", "substrate_atoms": 100, "positions_from_the_learned_potential_A": [[-1.61, 1.02, 6.91], [-0.77, 3.57, 6.91], [-0.13, 0.12, 7.32], [-2.24, 2.68, 7.32], [-3.3, 4.15, 7.83], [-3.82, 1.6, 7.83], [-2.39, 0.47, 8.6], [-4.73, 3.03, 8.6], [-0.73, 4.85, 9.05], [-1.64, 2.29, 9.05], [-4.01, 3.12, 10.33], [-3.11, 0.56, 10.33], [-2.37, 2.35, 10.72], [-0.0, 4.91, 10.72], [-0.92, 1.23, 11.42], [-1.45, 3.79, 11.42], [-4.75, 2.68, 12.13], [-2.37, 0.12, 12.13], [-3.1, 1.91, 12.49], [-4.02, 4.47, 12.49], [-1.65, 0.21, 13.83], [-0.73, 2.76, 13.83], [-0.0, 4.55, 14.19], [-2.37, 2.0, 14.19], [-3.29, 3.44, 14.89], [-3.83, 0.88, 14.89], [-2.37, 4.88, 15.6], [-4.75, 2.32, 15.6], [-0.73, 4.11, 15.96], [-1.65, 1.56, 15.96], [-4.02, 2.41, 17.3], [-3.1, 4.97, 17.3], [-2.37, 1.64, 17.66], [-0.0, 4.2, 17.66], [-0.92, 0.53, 18.36], [-1.46, 3.09, 18.36], [-4.75, 1.98, 19.08], [-2.38, 4.53, 19.07], [-3.11, 1.21, 19.43], [-4.02, 3.76, 19.45], [-1.66, 4.63, 20.76], [-0.73, 2.02, 20.74], [-0.03, 3.9, 21.13], [-2.38, 1.26, 21.11], [-3.26, 2.69, 21.91], [-3.76, 0.16, 21.89], [-2.34, 4.11, 22.64], [-4.73, 1.69, 22.63], [-0.7, 3.36, 22.8], [-1.45, 0.77, 22.95], [-6.36, 1.02, 6.91], [-5.51, 3.57, 6.91], [-4.88, 0.12, 7.32], [-6.99, 2.68, 7.32], [-8.05, 4.15, 7.83], [-8.57, 1.6, 7.83], [-7.14, 0.47, 8.6], [-9.48, 3.03, 8.6], [-5.48, 4.85, 9.05], [-6.39, 2.29, 9.05], [-8.76, 3.12, 10.33], [-7.86, 0.56, 10.33], [-7.12, 2.35, 10.72], [-4.75, 4.91, 10.72], [-5.67, 1.23, 11.42], [-6.2, 3.79, 11.42], [-9.5, 2.68, 12.13], [-7.12, 0.12, 12.13], [-7.85, 1.91, 12.49], [-8.77, 4.47, 12.49], [-6.4, 0.21, 13.83], [-5.48, 2.76, 13.83], [-4.75, 4.55, 14.19], [-7.12, 2.0, 14.19], [-8.04, 3.44, 14.89], [-8.58, 0.88, 14.89], [-7.12, 4.88, 15.6], [-9.5, 2.32, 15.6], [-5.48, 4.11, 15.96], [-6.4, 1.56, 15.96], [-8.77, 2.41, 17.3], [-7.85, 4.97, 17.3], [-7.12, 1.64, 17.66], [-4.75, 4.2, 17.66], [-5.67, 0.53, 18.37], [-6.2, 3.09, 18.38], [-0.0, 1.97, 19.07], [-7.12, 4.53, 19.07], [-7.85, 1.21, 19.43], [-8.77, 3.77, 19.45], [-6.38, 4.63, 20.78], [-5.45, 2.03, 20.79], [-4.73, 3.86, 21.18], [-7.1, 1.28, 21.11], [-8.01, 2.71, 21.86], [-8.54, 0.19, 21.86], [-7.09, 4.14, 22.53], [-9.46, 1.73, 22.49], [-5.5, 3.39, 22.9], [-6.44, 0.85, 22.93], [-0.91, 3.07, 37.89], [-8.83, 1.54, 37.28], [-8.83, 4.06, 36.61], [-0.91, 0.52, 36.02], [-8.83, 2.39, 35.13], [-0.91, 3.99, 34.44], [-0.91, 1.42, 33.8], [-8.83, 4.94, 33.11], [-0.91, 3.09, 32.27], [-8.83, 1.49, 31.6], [-8.83, 4.05, 30.92], [-0.91, 0.53, 30.25], [-8.84, 2.37, 29.46], [-0.79, 4.0, 28.68], [-0.79, 1.47, 28.04], [-8.82, 4.99, 27.21], [-0.85, 3.2, 26.32], [-8.93, 1.53, 25.55], [-8.61, 4.2, 25.04], [-1.14, 0.39, 24.6], [-4.08, 3.07, 37.89], [-2.49, 1.54, 37.28], [-2.49, 4.06, 36.61], [-4.08, 0.52, 36.02], [-2.49, 2.39, 35.13], [-4.08, 3.99, 34.44], [-4.08, 1.42, 33.8], [-2.49, 4.94, 33.11], [-4.08, 3.09, 32.27], [-2.49, 1.49, 31.6], [-2.49, 4.05, 30.92], [-4.08, 0.53, 30.25], [-2.42, 2.4, 29.36], [-4.07, 3.95, 28.78], [-4.07, 1.41, 28.13], [-2.46, 4.94, 27.47], [-4.1, 3.03, 26.6], [-2.37, 1.56, 26.09], [-2.72, 4.14, 25.29], [-4.03, 0.81, 24.78], [-7.24, 3.07, 37.89], [-5.66, 1.54, 37.28], [-5.66, 4.06, 36.61], [-7.24, 0.52, 36.02], [-5.66, 2.39, 35.13], [-7.24, 3.99, 34.44], [-7.24, 1.42, 33.8], [-5.66, 4.94, 33.11], [-7.24, 3.09, 32.27], [-5.66, 1.49, 31.6], [-5.66, 4.05, 30.92], [-7.24, 0.53, 30.25], [-5.72, 2.39, 29.37], [-7.37, 3.98, 28.7], [-7.36, 1.43, 28.06], [-5.7, 4.89, 27.48], [-7.29, 3.03, 26.43], [-5.7, 1.49, 26.13], [-5.6, 4.08, 25.29], [-7.03, 0.7, 24.57]], "relaxed_positions_A": [[-1.61, 1.02, 6.91], [-0.77, 3.57, 6.91], [-0.13, 0.12, 7.32], [-2.24, 2.68, 7.32], [-3.3, 4.15, 7.83], [-3.82, 1.6, 7.83], [-2.39, 0.47, 8.6], [-4.73, 3.03, 8.6], [-0.73, 4.85, 9.05], [-1.64, 2.29, 9.05], [-4.01, 3.12, 10.33], [-3.11, 0.56, 10.33], [-2.37, 2.35, 10.72], [-0.0, 4.91, 10.72], [-0.92, 1.23, 11.42], [-1.45, 3.79, 11.42], [-4.75, 2.68, 12.13], [-2.37, 0.12, 12.13], [-3.1, 1.91, 12.49], [-4.02, 4.47, 12.49], [-1.65, 0.21, 13.83], [-0.73, 2.76, 13.83], [0.0, 4.55, 14.19], [-2.37, 2.0, 14.19], [-3.29, 3.44, 14.89], [-3.83, 0.88, 14.89], [-2.37, 4.88, 15.6], [-4.75, 2.32, 15.6], [-0.73, 4.11, 15.96], [-1.65, 1.56, 15.96], [-4.02, 2.41, 17.3], [-3.1, 4.97, 17.3], [-2.37, 1.64, 17.66], [0.0, 4.2, 17.66], [-0.92, 0.53, 18.35], [-1.45, 3.09, 18.36], [-4.75, 1.97, 19.09], [-2.38, 4.52, 19.07], [-3.11, 1.2, 19.43], [-4.02, 3.75, 19.46], [-1.66, 4.64, 20.76], [-0.74, 2.03, 20.74], [-0.04, 3.91, 21.13], [-2.39, 1.25, 21.12], [-3.26, 2.69, 21.92], [-3.76, 0.16, 21.89], [-2.34, 4.09, 22.7], [-4.73, 1.69, 22.65], [-0.68, 3.37, 22.8], [-1.43, 0.8, 22.97], [-6.36, 1.02, 6.91], [-5.51, 3.57, 6.91], [-4.88, 0.12, 7.32], [-6.99, 2.68, 7.32], [-8.05, 4.15, 7.83], [-8.57, 1.6, 7.83], [-7.14, 0.47, 8.6], [-9.48, 3.03, 8.6], [-5.48, 4.85, 9.05], [-6.39, 2.29, 9.05], [-8.76, 3.12, 10.33], [-7.86, 0.56, 10.33], [-7.12, 2.35, 10.72], [-4.75, 4.91, 10.72], [-5.67, 1.23, 11.42], [-6.2, 3.79, 11.42], [-9.5, 2.68, 12.13], [-7.12, 0.12, 12.13], [-7.85, 1.91, 12.49], [-8.77, 4.47, 12.49], [-6.4, 0.21, 13.83], [-5.48, 2.76, 13.83], [-4.75, 4.55, 14.19], [-7.12, 2.0, 14.19], [-8.04, 3.44, 14.89], [-8.58, 0.88, 14.89], [-7.12, 4.88, 15.6], [-9.5, 2.32, 15.6], [-5.48, 4.11, 15.96], [-6.4, 1.56, 15.96], [-8.77, 2.41, 17.3], [-7.85, 4.97, 17.3], [-7.12, 1.64, 17.66], [-4.75, 4.2, 17.66], [-5.67, 0.53, 18.37], [-6.2, 3.08, 18.37], [-0.0, 1.97, 19.07], [-7.12, 4.53, 19.08], [-7.85, 1.21, 19.43], [-8.77, 3.77, 19.44], [-6.38, 4.62, 20.78], [-5.45, 2.03, 20.8], [-4.72, 3.85, 21.19], [-7.09, 1.28, 21.11], [-8.01, 2.71, 21.85], [-8.54, 0.19, 21.85], [-7.09, 4.13, 22.52], [-9.47, 1.73, 22.44], [-5.51, 3.38, 22.9], [-6.45, 0.85, 22.95], [-0.92, 3.07, 37.96], [-8.83, 1.55, 37.35], [-8.83, 4.06, 36.68], [-0.92, 0.53, 36.1], [-8.83, 2.4, 35.2], [-0.92, 3.99, 34.51], [-0.92, 1.42, 33.87], [-8.83, 4.94, 33.18], [-0.92, 3.09, 32.35], [-8.83, 1.49, 31.67], [-8.83, 4.05, 30.99], [-0.92, 0.53, 30.32], [-8.83, 2.37, 29.51], [-0.81, 4.0, 28.75], [-0.82, 1.46, 28.12], [-8.82, 4.98, 27.26], [-0.85, 3.17, 26.39], [-8.93, 1.49, 25.62], [-8.67, 4.17, 25.09], [-1.19, 0.45, 24.63], [-4.08, 3.07, 37.96], [-2.5, 1.55, 37.35], [-2.5, 4.06, 36.68], [-4.08, 0.53, 36.1], [-2.5, 2.4, 35.2], [-4.09, 3.99, 34.51], [-4.09, 1.42, 33.87], [-2.5, 4.94, 33.18], [-4.08, 3.09, 32.35], [-2.5, 1.49, 31.67], [-2.5, 4.05, 30.99], [-4.08, 0.53, 30.32], [-2.44, 2.4, 29.43], [-4.1, 3.96, 28.84], [-4.08, 1.41, 28.19], [-2.48, 4.92, 27.51], [-4.09, 3.03, 26.63], [-2.41, 1.55, 26.15], [-2.67, 4.12, 25.34], [-3.99, 0.73, 24.76], [-7.25, 3.07, 37.96], [-5.67, 1.55, 37.35], [-5.67, 4.06, 36.68], [-7.25, 0.53, 36.1], [-5.67, 2.4, 35.2], [-7.25, 3.99, 34.51], [-7.25, 1.42, 33.87], [-5.67, 4.94, 33.18], [-7.25, 3.09, 32.35], [-5.67, 1.49, 31.67], [-5.67, 4.05, 30.99], [-7.25, 0.53, 30.32], [-5.72, 2.39, 29.44], [-7.35, 3.99, 28.76], [-7.34, 1.43, 28.11], [-5.71, 4.89, 27.49], [-7.27, 3.01, 26.41], [-5.66, 1.46, 26.12], [-5.57, 4.08, 25.32], [-7.07, 0.68, 24.58]], "largest_force_eV_per_A": 0.069}, "run_times": ["structure search with the learned potential PET-MAD and D3 (160 atoms): 405 s on 16 vCPUs (AMD EPYC).", "r²SCAN+rVV10 potentials and edges of a bulk crystal in our DFT code (10 atoms): 8 s on 16 vCPUs (AMD EPYC).", "HSE06 band edges of a bulk crystal in our DFT code (10 atoms): 20 s on 16 vCPUs (Intel Xeon).", "r²SCAN+rVV10 relaxation of a slab in our DFT code, 3 runs (60 to 160 atoms): 45 to 311 s each on 16 vCPUs (AMD EPYC).", "r²SCAN+rVV10 single point of a slab in our DFT code, 3 runs (60 to 160 atoms): 52 to 347 s each on 16 vCPUs (AMD EPYC)."]}